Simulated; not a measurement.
{"material": "Fm-3m Ag(100) on Pmn2₁ Te₂SO₇(010)", "family": "metals on semiconductors and insulators", "design": {"substrate": "Te2SO7", "film": "Ag", "fit": 1}, "method": "One abrupt interface between two stoichiometric slabs in vacuum, at 0 K, with the film strained to the substrate. Indices are on the axes of each space group's standard setting. Each crystal was relaxed beforehand in r²SCAN+rVV10 in VASP. The learned potential PET-MAD ranked its faces and endings, and with D3 chose the arrangement, and but for magnetic metals and some other magnets set the film's thinning and inner displacements and each slab's far face, which DFT holds as they are. r²SCAN+rVV10 in our DFT code (PAW, 480 eV, dipole correction) relaxed up to 6 Å on each side of the interface, and the same atoms of each slab alone, for up to three pairs of endings. The values are those of the pair with the highest work of separation less the cost of its two cuts, which is the potential's less what the bare slabs gain in DFT. Band edges are those of the unstrained bulk crystals in HSE06, plus any spin–orbit shift from r²SCAN in VASP, lined up by the atoms' potentials in each slab's middle, and followed to the interface along any field there.", "check_against_measurements": {"summary": "The barriers were compared with published measurements on 249 pairs, whatever face was measured and with a pair's two barriers related by its measured gap, and were 0.45 eV off for electrons and 0.53 for holes (root mean square), with the largest misses on wide gaps. Their differences between two substrates under one metal beat predicting none, though for electrons only narrowly without the gaps of over 5 eV, but those between two metals on one substrate didn't: they were 0.44 eV off against 0.38, though 70% of those measured at 0.2 eV or more had the right sign. The works were compared with those of 62 pairs, mostly from liquid drops on ceramics or glass and then raised by 28% (the median by which the solid metals' calculated surface energies exceed their liquids' measured surface tensions), and were 0.76 J/m² too high on average, most of all on nitrides, SiC and diamond, and their differences were worse than predicting none (1.04 against 0.54 J/m²). The dipole is unchecked. Where two metals' barriers were calculated to differ by 0.65 eV or more, the measured difference was typically a third of that, so a ranking of metals is the calculation's, and may not hold in real contacts. The 25 electron barriers that were calculated at 0.6 eV or less, with 1.5 eV or more for holes, were 0.5 eV too low on average. About a fifth of the library was added after this comparison: most of its magnets, ordered alloys and semimetals, every crystal of over 24 atoms, and those with Pr, Nd or a noble gas. Eleven electron barriers with those metals, seven of them Cr's, were then 0.77 eV off, or 0.43 without Cr on BN, which was 2.2 eV too low. Three more were stopped unfinished.", "properties": {"electron barrier": {"bar": "missed, with an error in a change of substrate of 0.63 eV, against a bar of 0.40 and 1.31 for predicting no change", "least_change_taken_as_resolved": "0.65 eV"}, "hole barrier": {"bar": "missed, with an error in a change of substrate of 0.80 eV, against a bar of 0.40 and 1.71 for predicting no change", "least_change_taken_as_resolved": "0.8 eV"}}, "failed": {"a barrier's change between two metals on one substrate": "an error of 0.44 eV, against a bar of 0.40 and 0.38 for predicting no change", "work of separation": "an error in a change of 1.04 J/m², against a bar of 0.45 and 0.54 for predicting no change"}}, "known_limit": "Against measurements of liquid metals on crystals with a gap, this method's works of separation did worse than predicting no change. They are those of ideal, clean faces, and can be many times the measured ones, above all on diamond, SiC and nitrides.", "warnings": ["Nothing tests how far the two crystals would react in time, or whether this interface could be grown. Other faces, endings or oxygen contents can give very different values."], "caution": "Some of these results are doubtful; see the notes after them.", "substrate": {"formula": "Te2SO7", "space_group": "Pmn2_1", "lattice_lengths_A": [8.824, 6.931, 4.598], "face": "(010)", "cells_in_the_ending": 1, "outer_planes_before_relaxing": "O, SO₂ at 1.5 Å, O at 2.4 Å", "on_the_relaxed_bare_face": "each element's outermost atom lies at a depth of 0.0 Å for O, 1.3 Å for S and 3.2 Å for Te", "hse06_gap_eV": 4.83, "r2scan_rvv10_gap_without_spin_orbit_coupling_eV": 4.11, "spin_orbit_coupling_included": true, "bare_ionisation_energy_eV": 9.14, "bare_electron_affinity_eV": 4.31}, "film": {"formula": "Ag", "space_group": "Fm-3m", "lattice_lengths_A": [4.083, 4.083, 4.083], "face": "(100)", "cells_in_the_ending": 1, "outer_planes_before_relaxing": "Ag, Ag at 2.0 Å", "note": "The lattice lengths are the unstrained crystal's, and the bare levels the strained film's.", "bare_work_function_eV": 4.3}, "fit": "10 cells of Ag(100) on 2 of Te₂SO₇(010), with [021] along [100], in 81.1 Å² and 180 atoms; the film is strained by +0.7% and −3.3% in the plane and +1.8% along its normal", "values": {"electron_barrier_eV": 0.36, "hole_barrier_eV": 4.46, "work_of_separation_J_per_m2": 0.2, "shortest_distance_across_A": 2.52, "interface_dipole_eV": -0.37}, "standard_errors": {}, "definitions": {"electron_barrier_eV": "The substrate's conduction edge less the Fermi level.", "hole_barrier_eV": "The Fermi level less the substrate's valence edge.", "work_of_separation_J_per_m2": "The energy to part the interface into two relaxed slabs, with the film still strained.", "shortest_distance_across_A": "The shortest distance between an atom of the substrate and one of the film.", "interface_dipole_eV": "How far joining raises the film's levels against the substrate's, from where a common vacuum level puts them."}, "search": ["the learned potential PET-MAD, with D3's dispersion, relaxed 32 placings, and has a work of separation of 0.50 J/m² for this one", "Te₂SO₇ ends, before relaxing and in one cell of its face, in O, SO₂ at 1.5 Å, O at 2.4 Å"], "other_endings": [], "bonding": "shortest distance across 2.52 Å (Ag–O, the film's atom first); contacts within 1.17 times their covalent radii and 0.7 Å of both atoms' shortest: none", "structure": {"cell_A": [[0.0, 8.824, 0.0], [-9.196, 0.0, 0.0], [0.0, 0.0, 50.4]], "symbols": "O S O O O Te Te O O O O O O Te Te O O O O S S O O O O Te Te O O O O O O Te Te O O O O S S O O O O Te Te O O O O O O Te Te O O O S O O S O O O Te Te O O O O O O Te Te O O O O S S O O O O Te Te O O O O O O Te Te O O O O S S O O O O Te Te O O O O O O Te Te O O O S O Ag Ag Ag Ag Ag Ag Ag Ag Ag Ag Ag Ag Ag Ag Ag Ag Ag Ag Ag Ag Ag Ag Ag Ag Ag Ag Ag Ag Ag Ag Ag Ag Ag Ag Ag Ag Ag Ag Ag Ag Ag Ag Ag Ag Ag Ag Ag Ag Ag Ag Ag Ag Ag Ag Ag Ag Ag Ag Ag Ag", "substrate_atoms": 120, "positions_from_the_learned_potential_A": [[-4.28, 4.42, 7.59], [-0.27, 4.42, 8.88], [-1.14, 3.19, 9.09], [-1.13, 5.64, 9.1], [-3.87, 4.41, 10.01], [-2.29, 2.67, 10.86], [-2.3, 6.15, 10.87], [-0.62, 1.97, 11.48], [-0.63, 6.86, 11.48], [-1.78, 4.41, 11.53], [-4.08, 8.82, 12.82], [-2.91, 2.4, 12.79], [-2.92, 6.41, 12.79], [-0.0, 1.78, 13.39], [-0.01, 7.05, 13.4], [-4.46, 4.41, 14.39], [-1.58, 0.0, 14.52], [-3.5, 1.22, 15.31], [-3.5, 7.6, 15.31], [-2.66, 0.0, 15.51], [-0.36, 4.41, 15.76], [-1.2, 3.19, 15.96], [-1.2, 5.63, 15.96], [-3.88, 4.41, 16.76], [-2.16, 0.0, 16.88], [-2.32, 2.64, 17.86], [-2.32, 6.18, 17.86], [-0.6, 2.09, 18.45], [-0.6, 6.73, 18.45], [-1.88, 4.41, 18.47], [-4.18, 0.0, 19.73], [-2.9, 2.32, 19.76], [-2.9, 6.5, 19.76], [-0.02, 1.77, 20.34], [-0.02, 7.06, 20.34], [-4.46, 4.41, 21.32], [-1.58, 0.0, 21.45], [-3.5, 1.22, 22.24], [-3.5, 7.6, 22.24], [-2.66, 0.0, 22.44], [-0.36, 4.41, 22.69], [-1.2, 3.19, 22.9], [-1.2, 5.63, 22.9], [-3.88, 4.41, 23.69], [-2.17, 0.0, 23.83], [-2.32, 2.64, 24.73], [-2.33, 6.17, 24.73], [-0.62, 2.0, 25.36], [-0.63, 6.81, 25.37], [-1.79, 4.41, 25.34], [-4.05, 8.82, 26.67], [-2.94, 2.44, 26.69], [-2.95, 6.36, 26.69], [-0.02, 1.76, 27.24], [-0.03, 7.05, 27.24], [-1.6, 8.82, 28.19], [-3.44, 1.21, 29.19], [-3.46, 7.59, 29.16], [-2.6, 8.81, 29.29], [-1.93, 8.77, 30.59], [-8.88, 4.42, 7.59], [-4.87, 4.42, 8.88], [-5.73, 3.19, 9.09], [-5.73, 5.64, 9.1], [-8.47, 4.41, 10.01], [-6.89, 2.67, 10.86], [-6.9, 6.15, 10.87], [-5.22, 1.97, 11.48], [-5.23, 6.86, 11.48], [-6.38, 4.41, 11.53], [-8.68, 8.82, 12.82], [-7.51, 2.4, 12.79], [-7.52, 6.41, 12.79], [-4.6, 1.78, 13.39], [-4.61, 7.05, 13.4], [-9.06, 4.41, 14.39], [-6.17, 0.0, 14.52], [-8.09, 1.22, 15.31], [-8.09, 7.6, 15.31], [-7.26, 0.0, 15.51], [-4.96, 4.41, 15.76], [-5.79, 3.19, 15.96], [-5.79, 5.63, 15.96], [-8.47, 4.41, 16.76], [-6.76, 0.0, 16.88], [-6.91, 2.64, 17.86], [-6.91, 6.18, 17.86], [-5.19, 2.09, 18.45], [-5.19, 6.73, 18.45], [-6.48, 4.41, 18.47], [-8.78, 0.0, 19.73], [-7.49, 2.32, 19.76], [-7.49, 6.5, 19.76], [-4.62, 1.77, 20.34], [-4.62, 7.06, 20.34], [-9.06, 4.41, 21.32], [-6.17, 0.0, 21.45], [-8.09, 1.22, 22.24], [-8.09, 7.6, 22.24], [-7.26, 0.0, 22.44], [-4.96, 4.41, 22.69], [-5.79, 3.19, 22.9], [-5.79, 5.63, 22.9], [-8.47, 4.41, 23.69], [-6.77, 0.0, 23.83], [-6.92, 2.64, 24.72], [-6.92, 6.18, 24.73], [-5.22, 2.0, 25.36], [-5.23, 6.82, 25.36], [-6.39, 4.41, 25.34], [-8.67, 8.82, 26.68], [-7.54, 2.45, 26.69], [-7.55, 6.36, 26.69], [-4.62, 1.76, 27.24], [-4.63, 7.06, 27.24], [-6.23, 8.82, 28.11], [-8.03, 1.21, 29.18], [-8.01, 7.59, 29.21], [-7.17, 8.82, 29.27], [-6.4, 0.03, 30.51], [-6.89, 5.73, 42.81], [-8.73, 6.61, 40.76], [-6.89, 5.73, 38.68], [-8.73, 6.62, 36.6], [-6.9, 5.74, 34.52], [-8.78, 6.59, 32.46], [-4.13, 6.61, 42.81], [-5.97, 7.49, 40.76], [-4.13, 6.61, 38.68], [-5.98, 7.5, 36.6], [-4.15, 6.61, 34.51], [-6.01, 7.42, 32.46], [-1.38, 7.49, 42.81], [-3.21, 8.38, 40.76], [-1.37, 7.5, 38.68], [-3.21, 8.38, 36.59], [-1.38, 7.5, 34.5], [-3.29, 8.34, 32.51], [-5.97, 3.08, 42.81], [-7.81, 3.96, 40.76], [-5.97, 3.08, 38.68], [-7.81, 3.97, 36.6], [-5.97, 3.08, 34.52], [-7.81, 4.0, 32.46], [-3.21, 3.96, 42.81], [-5.05, 4.85, 40.76], [-3.21, 3.97, 38.68], [-5.05, 4.85, 36.6], [-3.21, 3.96, 34.53], [-5.06, 4.82, 32.47], [-0.46, 4.85, 42.81], [-2.29, 5.73, 40.76], [-0.45, 4.85, 38.68], [-2.3, 5.73, 36.6], [-0.46, 4.86, 34.53], [-2.33, 5.7, 32.47], [-5.05, 0.43, 42.81], [-6.89, 1.32, 40.76], [-5.05, 0.44, 38.68], [-6.89, 1.32, 36.59], [-5.05, 0.43, 34.5], [-6.87, 1.39, 32.47], [-2.3, 1.32, 42.81], [-4.13, 2.2, 40.76], [-2.29, 1.32, 38.68], [-4.13, 2.2, 36.6], [-2.29, 1.32, 34.51], [-4.09, 2.22, 32.46], [-8.73, 2.2, 42.81], [-1.37, 3.08, 40.76], [-8.73, 2.2, 38.68], [-1.37, 3.08, 36.6], [-8.72, 2.21, 34.5], [-1.35, 3.12, 32.47], [-7.81, 8.38, 42.81], [-0.45, 0.43, 40.76], [-7.81, 8.38, 38.68], [-0.45, 0.44, 36.59], [-7.82, 8.38, 34.49], [-0.4, 0.47, 32.47]], "relaxed_positions_A": [[-4.28, 4.42, 7.59], [-0.27, 4.42, 8.88], [-1.14, 3.19, 9.09], [-1.13, 5.64, 9.1], [-3.87, 4.41, 10.01], [-2.29, 2.67, 10.86], [-2.3, 6.15, 10.87], [-0.62, 1.97, 11.48], [-0.63, 6.86, 11.48], [-1.78, 4.41, 11.53], [-4.08, 8.82, 12.82], [-2.91, 2.4, 12.79], [-2.92, 6.41, 12.79], [-0.0, 1.78, 13.39], [-0.01, 7.05, 13.4], [-4.46, 4.41, 14.39], [-1.58, 0.0, 14.52], [-3.5, 1.22, 15.31], [-3.5, 7.6, 15.31], [-2.66, 0.0, 15.51], [-0.36, 4.41, 15.76], [-1.2, 3.19, 15.96], [-1.2, 5.63, 15.96], [-3.88, 4.41, 16.76], [-2.16, 0.0, 16.88], [-2.32, 2.64, 17.86], [-2.32, 6.18, 17.86], [-0.6, 2.09, 18.45], [-0.6, 6.73, 18.45], [-1.88, 4.41, 18.47], [-4.18, 0.0, 19.73], [-2.9, 2.32, 19.76], [-2.9, 6.5, 19.76], [-0.02, 1.77, 20.34], [-0.02, 7.06, 20.34], [-4.46, 4.41, 21.32], [-1.58, 0.0, 21.45], [-3.5, 1.22, 22.24], [-3.5, 7.6, 22.24], [-2.66, 0.0, 22.44], [-0.36, 4.41, 22.69], [-1.2, 3.19, 22.9], [-1.2, 5.63, 22.9], [-3.88, 4.41, 23.69], [-2.16, 0.0, 23.82], [-2.32, 2.64, 24.79], [-2.32, 6.18, 24.8], [-0.62, 2.03, 25.4], [-0.62, 6.79, 25.41], [-1.81, 4.41, 25.37], [-4.07, 8.82, 26.64], [-2.92, 2.44, 26.71], [-2.93, 6.37, 26.71], [-0.01, 1.76, 27.29], [-0.0, 7.06, 27.29], [-1.61, 8.81, 28.1], [-3.43, 1.21, 29.13], [-3.45, 7.59, 29.11], [-2.58, 8.8, 29.25], [-1.89, 8.77, 30.51], [-8.88, 4.42, 7.59], [-4.87, 4.42, 8.88], [-5.73, 3.19, 9.09], [-5.73, 5.64, 9.1], [-8.47, 4.41, 10.01], [-6.89, 2.67, 10.86], [-6.9, 6.15, 10.87], [-5.22, 1.97, 11.48], [-5.23, 6.86, 11.48], [-6.38, 4.41, 11.53], [-8.68, 8.82, 12.82], [-7.51, 2.4, 12.79], [-7.52, 6.41, 12.79], [-4.6, 1.78, 13.39], [-4.61, 7.05, 13.4], [-9.06, 4.41, 14.39], [-6.17, 0.0, 14.52], [-8.09, 1.22, 15.31], [-8.09, 7.6, 15.31], [-7.26, 0.0, 15.51], [-4.96, 4.41, 15.76], [-5.79, 3.19, 15.96], [-5.79, 5.63, 15.96], [-8.47, 4.41, 16.76], [-6.76, 0.0, 16.88], [-6.91, 2.64, 17.86], [-6.91, 6.18, 17.86], [-5.19, 2.09, 18.45], [-5.19, 6.73, 18.45], [-6.48, 4.41, 18.47], [-8.78, 0.0, 19.73], [-7.49, 2.32, 19.76], [-7.49, 6.5, 19.76], [-4.62, 1.77, 20.34], [-4.62, 7.06, 20.34], [-9.06, 4.41, 21.32], [-6.17, 0.0, 21.45], [-8.09, 1.22, 22.24], [-8.09, 7.6, 22.24], [-7.26, 0.0, 22.44], [-4.96, 4.41, 22.69], [-5.79, 3.19, 22.9], [-5.79, 5.63, 22.9], [-8.47, 4.41, 23.69], [-6.75, -0.0, 23.82], [-6.92, 2.64, 24.8], [-6.92, 6.18, 24.79], [-5.22, 2.02, 25.4], [-5.22, 6.8, 25.39], [-6.4, 4.41, 25.37], [-8.69, 8.82, 26.66], [-7.53, 2.45, 26.71], [-7.52, 6.37, 26.7], [-4.6, 1.74, 27.29], [-4.61, 7.07, 27.28], [-6.22, 8.83, 28.03], [-8.01, 1.22, 29.12], [-7.99, 7.61, 29.14], [-7.14, 8.83, 29.22], [-6.37, 0.03, 30.45], [-6.89, 5.73, 42.93], [-8.72, 6.61, 40.88], [-6.88, 5.73, 38.8], [-8.73, 6.62, 36.69], [-6.89, 5.73, 34.58], [-8.76, 6.6, 32.53], [-4.13, 6.61, 42.93], [-5.97, 7.5, 40.88], [-4.12, 6.62, 38.8], [-5.97, 7.5, 36.68], [-4.14, 6.6, 34.57], [-5.99, 7.44, 32.55], [-1.37, 7.5, 42.93], [-3.21, 8.38, 40.88], [-1.37, 7.5, 38.8], [-3.2, 8.38, 36.69], [-1.37, 7.5, 34.57], [-3.26, 8.35, 32.59], [-5.97, 3.08, 42.93], [-7.81, 3.97, 40.88], [-5.96, 3.09, 38.8], [-7.8, 3.97, 36.68], [-5.95, 3.09, 34.58], [-7.8, 3.99, 32.49], [-3.21, 3.97, 42.93], [-5.05, 4.85, 40.88], [-3.21, 3.97, 38.8], [-5.04, 4.85, 36.68], [-3.2, 3.97, 34.58], [-5.05, 4.83, 32.49], [-0.45, 4.85, 42.93], [-2.29, 5.73, 40.88], [-0.45, 4.85, 38.8], [-2.29, 5.74, 36.68], [-0.45, 4.85, 34.58], [-2.31, 5.71, 32.52], [-5.05, 0.44, 42.93], [-6.89, 1.32, 40.88], [-5.04, 0.44, 38.8], [-6.88, 1.32, 36.68], [-5.04, 0.44, 34.57], [-6.85, 1.38, 32.55], [-2.29, 1.32, 42.93], [-4.13, 2.2, 40.88], [-2.29, 1.32, 38.8], [-4.12, 2.2, 36.69], [-2.28, 1.33, 34.58], [-4.09, 2.23, 32.53], [-8.73, 2.2, 42.93], [-1.37, 3.08, 40.88], [-8.72, 2.2, 38.8], [-1.36, 3.08, 36.68], [-8.71, 2.22, 34.57], [-1.34, 3.11, 32.51], [-7.81, 8.38, 42.93], [-0.45, 0.44, 40.88], [-7.8, 8.38, 38.8], [-0.45, 0.44, 36.69], [-7.8, 8.38, 34.57], [-0.39, 0.47, 32.57]], "largest_force_eV_per_A": 0.075}, "notes_on_the_results": {"warnings": ["The slab of Te₂SO₇ carries a field, by which its levels are put 0.14 eV lower at the interface than in its middle. The values are less sure for that."]}, "run_times": ["structure search with the learned potential PET-MAD and D3 (180 atoms): 709 s on 16 vCPUs (AMD EPYC).", "r²SCAN+rVV10 potentials and edges of a bulk crystal in our DFT code (20 atoms): 8 s on 16 vCPUs (AMD EPYC).", "HSE06 band edges of a bulk crystal in our DFT code (20 atoms): 12 s on 16 vCPUs (Intel Xeon).", "r²SCAN+rVV10 relaxation of a slab in our DFT code, 3 runs (60 to 180 atoms): 30 to 463 s each on 16 vCPUs (AMD EPYC).", "r²SCAN+rVV10 single point of a slab in our DFT code (180 atoms): 277 s on 60 vCPUs (AMD EPYC).", "r²SCAN+rVV10 single point of a slab in our DFT code, 2 runs (60 to 120 atoms): 63 to 194 s each on 16 vCPUs (Intel Xeon)."]}